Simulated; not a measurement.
{"material": "Pnma SrCaSi(100) on Cmcm MgTi₂O₅(001)", "family": "junctions of semiconductors and insulators", "design": {"substrate": "MgTi2O5", "film": "SrCaSi", "fit": 1}, "method": "One abrupt interface between two stoichiometric slabs in vacuum, at 0 K, with the film strained to the substrate. Indices are on the axes of each space group's standard setting. Each crystal was relaxed beforehand in r²SCAN+rVV10 in VASP. The learned potential PET-MAD ranked its faces and endings, and with D3 chose the arrangement, and but for magnetic metals and some other magnets set the film's thinning and inner displacements and each slab's far face, which DFT holds as they are. r²SCAN+rVV10 in our DFT code (PAW, 480 eV, dipole correction) relaxed up to 6 Å on each side of the interface, and the same atoms of each slab alone, for up to three pairs of endings. The values are those of the pair with the highest work of separation less the cost of its two cuts, which is the potential's less what the bare slabs gain in DFT. Band edges are those of the unstrained bulk crystals in HSE06, plus any spin–orbit shift from r²SCAN in VASP, lined up by the atoms' potentials in each slab's middle, and followed to the interface along any field there.", "check_against_measurements": {"summary": "The valence offsets were compared with published measurements on 103 pairs, whatever face was measured, and the conduction offsets on 40, many of them derived from measured gaps. They were 0.91 and 0.93 eV off (root mean square). Half of the valence offsets were within 0.38 eV, but 19 missed by over 1 eV, and the worst by 3.9 eV. Sorted afterwards, those with a face that is said to be made neutral by a partly filled plane, or with a warning of a field, did no better than predicting no change, and those with a gap of over 6 eV were about 1.2 eV off. The work and the dipole are unchecked. About a fifth of the library was added after this comparison: most of its magnets, ordered alloys and semimetals, every crystal of over 24 atoms, and those with Pr, Nd or a noble gas.", "properties": {"valence offset": {"bar": "missed, with a mean error in a change of 0.92 eV, against a bar of 0.35 and 1.76 for predicting no change", "least_change_taken_as_resolved": "0.95 eV"}, "conduction offset": {"bar": "missed, with a mean error in a change of 0.70 eV, against a bar of 0.35 and 1.42 for predicting no change", "least_change_taken_as_resolved": "0.95 eV"}}}, "known_limit": "Our DFT code often warns that a k-mesh, which is shifted off Γ, lacks the crystal's symmetry. For 107 bulk crystals with that warning, the HSE06 gaps were within 0.1 eV of VASP's. Its effect on the slabs is untested.", "warnings": ["Nothing tests how far the two crystals would react in time, or whether this interface could be grown. Other faces, endings or oxygen contents can give very different values."], "caution": "Some of these results are doubtful; see the notes after them.", "substrate": {"formula": "MgTi2O5", "space_group": "Cmcm", "lattice_lengths_A": [3.732, 9.705, 9.969], "face": "(001)", "cells_in_the_ending": 1, "outer_planes_before_relaxing": "O, TiO at 0.5 Å, TiO at 1.8 Å, O at 2.3 Å", "on_the_relaxed_bare_face": "each element's outermost atom lies at a depth of 0.0 Å for O, 0.7 Å for Ti and 3.6 Å for Mg", "hse06_gap_eV": 4.45, "r2scan_rvv10_gap_without_spin_orbit_coupling_eV": 3.23, "spin_orbit_coupling_included": false, "bare_ionisation_energy_eV": 8.08, "bare_electron_affinity_eV": 3.63}, "film": {"formula": "SrCaSi", "space_group": "Pnma", "lattice_lengths_A": [8.066, 4.911, 9.105], "face": "(100)", "cells_in_the_ending": 1, "outer_planes_before_relaxing": "Sr, Ca at 1.0 Å, Si₂ at 1.8 Å, Ca at 2.7 Å", "on_the_relaxed_bare_face": "each element's outermost atom lies at a depth of 0.0 Å for Sr, 0.6 Å for Ca and 1.3 Å for Si", "note": "The lattice lengths are the unstrained crystal's, and the bare levels the strained film's.", "hse06_gap_eV": 0.84, "r2scan_rvv10_gap_without_spin_orbit_coupling_eV": 0.67, "spin_orbit_coupling_included": true, "bare_ionisation_energy_eV": 2.5, "bare_electron_affinity_eV": 1.66}, "fit": "2 cells of SrCaSi(100) on 5 of MgTi₂O₅(001), with [010] along [010], in 90.5 Å² and 232 atoms; the film is strained by +2.5% and −1.2% in the plane and −0.4% along its normal", "values": {"valence_offset_eV": 3.68, "conduction_offset_eV": 0.07, "work_of_separation_J_per_m2": 1.21, "shortest_distance_across_A": 2.24, "interface_dipole_eV": -1.9, "alignment": "between types I and II, as the two conduction edges are nearly level"}, "standard_errors": {}, "definitions": {"valence_offset_eV": "The film's valence edge less the substrate's.", "conduction_offset_eV": "The film's conduction edge less the substrate's.", "work_of_separation_J_per_m2": "The energy to part the interface into two relaxed slabs, with the film still strained.", "shortest_distance_across_A": "The shortest distance between an atom of the substrate and one of the film.", "interface_dipole_eV": "How far joining raises the film's levels against the substrate's, from where a common vacuum level puts them."}, "search": ["the learned potential PET-MAD, with D3's dispersion, relaxed 32 placings of 2 pairs of endings, and has a work of separation of 1.34 J/m² for this one", "MgTi₂O₅ ends, before relaxing and in one cell of its face, in O, TiO at 0.5 Å, TiO at 1.8 Å, O at 2.3 Å", "SrCaSi ends, before relaxing and in one cell of its face, in Sr, Ca at 1.0 Å, Si₂ at 1.8 Å, Ca at 2.7 Å"], "other_endings": ["in the same DFT with MgTi₂O₅ ending in MgO, O at 1.4 Å, TiO at 1.8 Å, which ranks 0.17 J/m² behind: valence offset +3.86 eV, conduction offset +0.25 eV, dipole +0.12 eV and work of separation 1.05 J/m², with a bare ionisation energy of 6.24 eV for MgTi₂O₅ and Ca–O nearest across (its joined cell's furthest atom, of O, moved 0.70 Å; less sure, for a field in a slab and charge in r²SCAN's own bands)"], "bonding": "shortest distance across 2.24 Å (Ca–O, the film's atom first); contacts within 1.17 times their covalent radii and 0.7 Å of both atoms' shortest: Ca–O 5.5 per nm² at 2.24–2.48 Å, Sr–O 5.5 per nm² at 2.39–2.70 Å, Si–Ti 1.1 per nm² at 2.63 Å", "structure": {"cell_A": [[0.0, 9.705, 0.0], [-9.329, 4.853, 0.0], [0.0, 0.0, 57.6]], "symbols": "Mg O O Ti O O Ti O Mg O O Ti O O Ti O Mg O O Ti O O Ti O Mg O O Ti O O Ti O Mg O O Ti O O Ti O Mg O O Ti O O Ti O Mg O O Ti O O Ti O Mg O O Ti O O Ti O Mg O O Ti O O Ti O Mg O O Ti O O Ti O Mg O O Ti O O Ti O Mg O O Ti O O Ti O Mg O O Ti O O Ti O Mg O O Ti O O Ti O Mg O O Ti O O Ti O Mg O O Ti O O Ti O Mg O O Ti O O Ti O Mg O O Ti O O Ti O Mg O O Ti O O Ti O Mg O O Ti O O Ti O Sr Ca Si Si Ca Sr Sr Ca Si Si Ca Sr Sr Ca Si Si Ca Sr Sr Ca Si Si Ca Sr Sr Ca Si Si Ca Sr Sr Ca Si Si Ca Sr Sr Ca Si Si Ca Sr Sr Ca Si Si Ca Sr Sr Ca Si Si Ca Sr Sr Ca Si Si Ca Sr Sr Ca Si Si Ca Sr Sr Ca Si Si Ca Sr", "substrate_atoms": 160, "positions_from_the_learned_potential_A": [[-3.73, 2.02, 7.29], [-5.6, 12.33, 7.17], [-3.73, 10.14, 8.38], [-5.6, 3.54, 8.86], [-3.73, 3.07, 9.02], [-5.6, 11.48, 10.19], [-3.73, 10.97, 10.26], [-5.6, 4.4, 10.7], [-5.6, 2.95, 12.06], [-3.73, 2.12, 12.06], [-5.6, 4.4, 13.42], [-3.73, 11.0, 13.89], [-5.6, 11.51, 13.93], [-3.73, 3.04, 15.18], [-5.6, 3.56, 15.22], [-3.73, 10.16, 15.69], [-3.73, 11.61, 17.05], [-5.6, 12.44, 17.05], [-3.73, 10.16, 18.41], [-5.6, 3.56, 18.87], [-3.73, 3.04, 18.92], [-5.6, 11.51, 20.16], [-3.73, 11.0, 20.21], [-5.6, 4.4, 20.67], [-5.59, 2.93, 22.0], [-3.68, 2.11, 22.12], [-5.51, 4.42, 23.37], [-3.74, 11.03, 23.93], [-5.57, 11.5, 23.89], [-3.73, 2.99, 25.25], [-5.54, 3.62, 25.0], [-3.89, 10.03, 25.71], [-1.87, 6.88, 7.29], [-3.73, 7.48, 7.17], [-1.87, 5.29, 8.38], [-3.73, 8.39, 8.86], [-1.87, 7.93, 9.02], [-3.73, 6.63, 10.19], [-1.86, 6.12, 10.26], [-3.73, 9.25, 10.7], [-3.73, 7.8, 12.06], [-1.87, 6.97, 12.06], [-3.73, 9.25, 13.42], [-1.87, 6.15, 13.89], [-3.73, 6.66, 13.93], [-1.87, 7.9, 15.18], [-3.73, 8.41, 15.22], [-1.87, 5.31, 15.69], [-1.87, 6.76, 17.05], [-3.73, 7.59, 17.05], [-1.87, 5.31, 18.41], [-3.73, 8.41, 18.87], [-1.87, 7.9, 18.92], [-3.73, 6.66, 20.16], [-1.87, 6.15, 20.21], [-3.73, 9.25, 20.67], [-3.73, 7.76, 21.97], [-1.82, 6.97, 22.14], [-3.71, 9.25, 23.33], [-1.84, 6.3, 24.02], [-3.76, 6.64, 23.92], [-1.9, 8.02, 25.23], [-3.71, 8.37, 24.92], [-2.05, 5.26, 25.67], [-0.0, 2.02, 7.29], [-1.86, 2.63, 7.17], [-0.0, 0.44, 8.38], [-1.87, 3.54, 8.86], [-0.0, 3.07, 9.02], [-1.87, 1.78, 10.19], [-9.33, 6.12, 10.26], [-1.87, 4.4, 10.7], [-1.87, 2.95, 12.06], [-9.33, 6.97, 12.06], [-1.87, 4.4, 13.42], [-9.33, 6.15, 13.89], [-1.87, 1.81, 13.93], [-0.0, 3.04, 15.18], [-1.87, 3.56, 15.22], [-0.0, 0.46, 15.69], [-0.0, 1.91, 17.05], [-1.87, 2.74, 17.05], [-0.0, 0.46, 18.41], [-1.87, 3.56, 18.87], [-0.0, 3.04, 18.92], [-1.87, 1.81, 20.16], [-9.33, 6.15, 20.21], [-1.87, 4.4, 20.67], [-1.84, 2.94, 21.96], [-0.03, 2.08, 22.09], [-1.88, 4.43, 23.32], [-9.33, 5.98, 23.86], [-1.84, 1.69, 24.15], [-0.07, 3.28, 25.27], [-1.93, 3.63, 24.9], [-9.08, 5.36, 25.72], [-7.46, 11.73, 7.29], [-9.33, 12.33, 7.17], [-7.46, 10.14, 8.38], [-0.0, 8.39, 8.86], [-7.46, 12.78, 9.02], [-0.0, 6.63, 10.19], [-7.46, 10.97, 10.26], [-9.33, 14.1, 10.7], [0.0, 7.8, 12.06], [-7.46, 11.82, 12.06], [0.0, 9.25, 13.42], [-7.46, 11.0, 13.89], [-0.0, 6.66, 13.93], [-7.46, 12.75, 15.18], [-0.0, 8.41, 15.22], [-7.46, 10.16, 15.69], [-7.46, 11.61, 17.05], [-0.0, 7.59, 17.05], [-7.46, 10.16, 18.41], [-0.0, 8.41, 18.87], [-7.46, 12.75, 18.92], [-0.0, 6.66, 20.16], [-7.46, 11.0, 20.21], [0.0, 9.25, 20.67], [-0.0, 7.82, 22.01], [-7.5, 11.83, 22.15], [-9.32, 14.0, 23.46], [-7.45, 11.11, 23.98], [-9.31, 11.44, 24.31], [-7.33, 12.73, 25.24], [-9.22, 13.2, 25.58], [-7.32, 10.05, 25.74], [-5.6, 6.88, 7.29], [-7.46, 7.48, 7.17], [-5.6, 5.29, 8.38], [-7.46, 8.39, 8.86], [-5.6, 7.93, 9.02], [-7.46, 6.63, 10.19], [-5.6, 6.12, 10.26], [-7.46, 9.25, 10.7], [-7.46, 7.8, 12.06], [-5.6, 6.97, 12.06], [-7.46, 9.25, 13.42], [-5.6, 6.15, 13.89], [-7.46, 6.66, 13.93], [-5.6, 7.9, 15.18], [-7.46, 8.41, 15.22], [-5.6, 5.31, 15.69], [-5.6, 6.76, 17.05], [-7.46, 7.59, 17.05], [-5.6, 5.31, 18.41], [-7.46, 8.41, 18.87], [-5.6, 7.9, 18.92], [-7.46, 6.66, 20.16], [-5.6, 6.15, 20.21], [-7.46, 9.25, 20.67], [-7.49, 7.78, 21.98], [-5.61, 6.98, 22.09], [-7.54, 9.3, 23.35], [-5.62, 6.23, 23.96], [-7.5, 6.67, 23.9], [-5.64, 7.9, 25.26], [-7.57, 8.4, 24.91], [-5.76, 5.26, 25.7], [-5.06, 7.92, 50.43], [-8.85, 7.92, 49.79], [-6.89, 5.5, 49.18], [-2.28, 3.07, 48.65], [-3.83, 5.5, 48.04], [-0.31, 0.64, 47.09], [-6.28, 7.92, 46.71], [-2.64, 3.07, 45.65], [-4.32, 5.49, 45.0], [-8.98, 7.92, 44.76], [-7.32, 5.51, 44.06], [-1.65, 10.36, 43.04], [-4.99, 7.94, 42.7], [-8.65, 7.93, 41.68], [-6.98, 5.52, 40.98], [-2.32, 3.09, 40.75], [-3.99, 5.51, 40.04], [-0.33, 0.66, 39.02], [-6.31, 7.93, 38.68], [-2.66, 3.09, 37.67], [-4.32, 5.49, 36.97], [-8.98, 7.92, 36.73], [-7.32, 5.51, 36.03], [-1.65, 10.36, 35.01], [-4.99, 7.94, 34.67], [-8.65, 7.93, 33.65], [-6.98, 5.52, 32.95], [-2.32, 3.09, 32.71], [-4.06, 5.5, 32.07], [-0.43, 0.63, 30.86], [-6.41, 7.98, 30.61], [-2.8, 3.29, 29.59], [-4.82, 5.56, 29.23], [-9.05, 7.87, 28.93], [-7.36, 5.64, 27.39], [-1.84, 10.61, 27.0], [-5.06, 3.07, 50.43], [-8.85, 12.77, 49.79], [-6.89, 10.35, 49.18], [-2.28, 7.92, 48.65], [-3.83, 10.35, 48.04], [-0.31, 5.49, 47.09], [-6.28, 12.78, 46.71], [-2.64, 7.92, 45.65], [-4.32, 10.35, 45.0], [-8.98, 12.77, 44.76], [-7.32, 10.36, 44.06], [-1.65, 5.5, 43.04], [-4.99, 3.08, 42.7], [-8.65, 12.78, 41.68], [-6.98, 10.37, 40.98], [-2.32, 7.95, 40.75], [-3.99, 10.36, 40.04], [-0.33, 5.51, 39.02], [-6.31, 12.78, 38.68], [-2.66, 7.94, 37.67], [-4.32, 10.35, 36.97], [-8.98, 12.77, 36.73], [-7.32, 10.36, 36.03], [-1.65, 5.5, 35.01], [-4.99, 3.08, 34.67], [-8.65, 12.78, 33.65], [-6.98, 10.37, 32.95], [-2.32, 7.95, 32.71], [-3.98, 10.39, 32.11], [-0.35, 5.45, 31.05], [-6.44, 12.62, 30.2], [-2.83, 7.8, 29.47], [-4.12, 10.43, 29.3], [-9.26, 13.0, 28.18], [-5.63, 9.47, 27.12], [-0.07, 5.33, 27.05]], "relaxed_positions_A": [[-3.73, 2.02, 7.29], [-5.6, 12.33, 7.17], [-3.73, 10.14, 8.38], [-5.6, 3.54, 8.86], [-3.73, 3.07, 9.02], [-5.6, 11.48, 10.19], [-3.73, 10.97, 10.26], [-5.6, 4.4, 10.7], [-5.6, 2.95, 12.06], [-3.73, 2.12, 12.06], [-5.6, 4.4, 13.42], [-3.73, 11.0, 13.89], [-5.6, 11.51, 13.93], [-3.73, 3.04, 15.18], [-5.6, 3.56, 15.22], [-3.73, 10.16, 15.69], [-3.73, 11.61, 17.05], [-5.6, 12.44, 17.05], [-3.73, 10.16, 18.41], [-5.6, 3.56, 18.87], [-3.73, 3.04, 18.92], [-5.6, 11.51, 20.16], [-3.73, 11.0, 20.21], [-5.6, 4.4, 20.67], [-5.6, 2.92, 22.0], [-3.69, 2.11, 22.09], [-5.52, 4.42, 23.37], [-3.75, 11.04, 23.9], [-5.58, 11.49, 23.89], [-3.73, 2.98, 25.2], [-5.56, 3.6, 25.0], [-3.85, 10.03, 25.71], [-1.87, 6.88, 7.29], [-3.73, 7.48, 7.17], [-1.87, 5.29, 8.38], [-3.73, 8.39, 8.86], [-1.87, 7.93, 9.02], [-3.73, 6.63, 10.19], [-1.86, 6.12, 10.26], [-3.73, 9.25, 10.7], [-3.73, 7.8, 12.06], [-1.87, 6.97, 12.06], [-3.73, 9.25, 13.42], [-1.87, 6.15, 13.89], [-3.73, 6.66, 13.93], [-1.87, 7.9, 15.18], [-3.73, 8.41, 15.22], [-1.87, 5.31, 15.69], [-1.87, 6.76, 17.05], [-3.73, 7.59, 17.05], [-1.87, 5.31, 18.41], [-3.73, 8.41, 18.87], [-1.87, 7.9, 18.92], [-3.73, 6.66, 20.16], [-1.87, 6.15, 20.21], [-3.73, 9.25, 20.67], [-3.73, 7.75, 21.97], [-1.83, 6.96, 22.1], [-3.73, 9.26, 23.32], [-1.86, 6.27, 23.99], [-3.76, 6.66, 23.89], [-1.92, 8.0, 25.22], [-3.72, 8.38, 24.92], [-2.05, 5.25, 25.65], [-0.0, 2.02, 7.29], [-1.86, 2.63, 7.17], [-0.0, 0.44, 8.38], [-1.87, 3.54, 8.86], [-0.0, 3.07, 9.02], [-1.87, 1.78, 10.19], [-9.33, 6.12, 10.26], [-1.87, 4.4, 10.7], [-1.87, 2.95, 12.06], [-9.33, 6.97, 12.06], [-1.87, 4.4, 13.42], [-9.33, 6.15, 13.89], [-1.87, 1.81, 13.93], [0.0, 3.04, 15.18], [-1.87, 3.56, 15.22], [0.0, 0.46, 15.69], [0.0, 1.91, 17.05], [-1.87, 2.74, 17.05], [0.0, 0.46, 18.41], [-1.87, 3.56, 18.87], [0.0, 3.04, 18.92], [-1.87, 1.81, 20.16], [-9.33, 6.15, 20.21], [-1.87, 4.4, 20.67], [-1.84, 2.93, 21.96], [-0.02, 2.07, 22.06], [-1.87, 4.44, 23.31], [-9.33, 5.99, 23.87], [-1.84, 1.7, 24.08], [-0.07, 3.26, 25.24], [-1.93, 3.62, 24.89], [-9.08, 5.35, 25.72], [-7.46, 11.73, 7.29], [-9.33, 12.33, 7.17], [-7.46, 10.14, 8.38], [-0.0, 8.39, 8.86], [-7.46, 12.78, 9.02], [-0.0, 6.63, 10.19], [-7.46, 10.97, 10.26], [-9.33, 14.1, 10.7], [0.0, 7.8, 12.06], [-7.46, 11.82, 12.06], [0.0, 9.25, 13.42], [-7.46, 11.0, 13.89], [0.0, 6.66, 13.93], [-7.46, 12.75, 15.18], [0.0, 8.41, 15.22], [-7.46, 10.16, 15.69], [-7.46, 11.61, 17.05], [0.0, 7.59, 17.05], [-7.46, 10.16, 18.41], [0.0, 8.41, 18.87], [-7.46, 12.75, 18.92], [0.0, 6.66, 20.16], [-7.46, 11.0, 20.21], [0.0, 9.25, 20.67], [-0.01, 7.81, 22.02], [-7.5, 11.82, 22.1], [-9.34, 14.02, 23.44], [-7.47, 11.1, 23.96], [-9.33, 11.47, 24.21], [-7.35, 12.74, 25.2], [-9.23, 13.19, 25.55], [-7.36, 10.06, 25.72], [-5.6, 6.88, 7.29], [-7.46, 7.48, 7.17], [-5.6, 5.29, 8.38], [-7.46, 8.39, 8.86], [-5.6, 7.93, 9.02], [-7.46, 6.63, 10.19], [-5.6, 6.12, 10.26], [-7.46, 9.25, 10.7], [-7.46, 7.8, 12.06], [-5.6, 6.97, 12.06], [-7.46, 9.25, 13.42], [-5.6, 6.15, 13.89], [-7.46, 6.66, 13.93], [-5.6, 7.9, 15.18], [-7.46, 8.41, 15.22], [-5.6, 5.31, 15.69], [-5.6, 6.76, 17.05], [-7.46, 7.59, 17.05], [-5.6, 5.31, 18.41], [-7.46, 8.41, 18.87], [-5.6, 7.9, 18.92], [-7.46, 6.66, 20.16], [-5.6, 6.15, 20.21], [-7.46, 9.25, 20.67], [-7.49, 7.77, 21.98], [-5.62, 6.96, 22.07], [-7.53, 9.29, 23.34], [-5.62, 6.21, 23.95], [-7.49, 6.67, 23.89], [-5.63, 7.92, 25.27], [-7.57, 8.39, 24.92], [-5.75, 5.24, 25.69], [-4.91, 7.88, 50.42], [-8.7, 7.88, 49.78], [-6.74, 5.45, 49.17], [-2.13, 3.03, 48.64], [-3.68, 5.45, 48.03], [-0.16, 0.6, 47.08], [-6.13, 7.88, 46.7], [-2.5, 3.03, 45.64], [-4.17, 5.45, 44.99], [-8.84, 7.87, 44.75], [-7.17, 5.47, 44.05], [-1.5, 10.31, 43.03], [-4.85, 7.89, 42.69], [-8.5, 7.89, 41.67], [-6.83, 5.48, 40.97], [-2.17, 3.05, 40.74], [-3.84, 5.46, 40.03], [-0.18, 0.61, 39.01], [-6.16, 7.89, 38.67], [-2.51, 3.04, 37.66], [-4.17, 5.45, 36.96], [-8.84, 7.87, 36.72], [-7.17, 5.47, 36.02], [-1.5, 10.31, 35.0], [-4.85, 7.89, 34.66], [-8.5, 7.89, 33.64], [-6.83, 5.48, 32.94], [-2.17, 3.05, 32.7], [-3.92, 5.46, 32.12], [-0.35, 0.57, 30.87], [-6.32, 8.01, 30.56], [-2.72, 3.23, 29.65], [-4.81, 5.47, 29.32], [-9.02, 7.81, 28.91], [-7.33, 5.61, 27.39], [-1.8, 10.62, 27.04], [-4.91, 3.03, 50.42], [-8.7, 12.73, 49.78], [-6.74, 10.31, 49.17], [-2.13, 7.88, 48.64], [-3.68, 10.31, 48.03], [-0.16, 5.45, 47.08], [-6.13, 12.73, 46.7], [-2.5, 7.88, 45.64], [-4.17, 10.3, 44.99], [-8.84, 12.73, 44.75], [-7.17, 10.32, 44.05], [-1.5, 5.46, 43.03], [-4.85, 3.04, 42.69], [-8.5, 12.74, 41.67], [-6.83, 10.33, 40.97], [-2.17, 7.9, 40.74], [-3.84, 10.32, 40.03], [-0.18, 5.46, 39.01], [-6.16, 12.74, 38.67], [-2.51, 7.9, 37.66], [-4.17, 10.3, 36.96], [-8.84, 12.73, 36.72], [-7.17, 10.32, 36.02], [-1.5, 5.46, 35.0], [-4.85, 3.04, 34.66], [-8.5, 12.74, 33.64], [-6.83, 10.33, 32.94], [-2.17, 7.9, 32.7], [-3.88, 10.35, 32.14], [-0.24, 5.41, 31.07], [-6.38, 12.53, 30.22], [-2.75, 7.74, 29.47], [-4.06, 10.36, 29.3], [-9.23, 12.96, 28.17], [-5.64, 9.62, 27.08], [-0.1, 5.27, 27.04]], "largest_force_eV_per_A": 0.074}, "notes_on_the_results": {"warnings": ["The joined cell has rearranged, moving an atom of Ca in SrCaSi by 1.9 Å, and another search could end elsewhere.", "The crystals have begun to react or mix, and the values include that. These atoms have lost at least half of their shortest bonds to their own crystal, and are bonded to the other: 1 Ca of SrCaSi (from Si to O)."]}, "run_times": ["structure search with the learned potential PET-MAD and D3 (232 atoms): 367 s on 16 vCPUs (Intel Xeon).", "r²SCAN+rVV10 potentials and edges of a bulk crystal in our DFT code, 2 runs (12 to 16 atoms): 6 to 15 s each on 16 vCPUs (AMD EPYC, Intel Xeon).", "HSE06 band edges of a bulk crystal in our DFT code, 2 runs (12 to 16 atoms): 9 to 21 s each on 16 vCPUs (AMD EPYC, Intel Xeon).", "r²SCAN+rVV10 relaxation of a slab in our DFT code, 5 runs (72 to 232 atoms): 125 to 2,353 s each on 16 vCPUs (Intel Xeon).", "r²SCAN+rVV10 single point of a slab in our DFT code, 5 runs (72 to 232 atoms): 78 to 538 s each on 16 vCPUs (AMD EPYC, Intel Xeon)."]}